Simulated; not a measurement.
{"material": "amorphous Ge₃₆As₁₄Se₅₀", "family": "chalcogenide glasses", "design": {"Ge": 36, "As": 14, "Sb": 0, "Si": 0, "Ga": 0, "chalcogens": {"Se": 100}}, "nominal_atomic_percent": {"Ge": 36, "As": 14, "Se": 50.0}, "method": "One small cell of this glass, which a learned potential quenched from the melt. r²SCAN-D3 in the DFT code relaxed the atoms without spin, in a cell whose volume the potential had set, and HSE06 was run on the result. A gap lies between a cell's highest filled and lowest empty levels at Γ. The gap without tail states leaves about four orbitals per hundred atoms out of each band. The formation energy is from the elements' crystals, with no correction. The quench is many orders of magnitude faster than any real melt's, and the glass has no hydrogen or pores, so a deposited film may be denser or lighter. This composition may crystallise or unmix when it is really melted. In tests r²SCAN-D3 lowered the potential's resting cells by 20 to 75 meV/atom, so the potential's structures are approximate.", "check_against_measurements": "None of these values has been checked against measurements.", "atoms_in_the_cell": {"As": 12, "Ge": 29, "Se": 40}, "shows_crystalline_order": false, "formation_energy_ev_per_atom": -0.101, "r2scan_gap_ev": 0.919, "r2scan_gap_without_tail_states_ev": 1.497, "hse06_gap_ev": 1.255, "hse06_gap_without_tail_states_ev": 1.917, "relaxation": {"converged": true, "steps": 35, "energy_change_ev": -3.609, "largest_force_left_ev_per_angstrom": 0.048}, "structure_from_the_learned_potential": {"cubic_cell_side_angstrom": 13.171, "positions_angstrom": {"As": [[3.489, 7.28, 12.711], [4.001, 4.01, 7.759], [12.877, 6.272, 0.202], [9.858, 0.621, 9.125], [5.782, 4.617, 0.661], [5.527, 8.113, 3.846], [9.456, 0.324, 1.165], [0.179, 11.557, 8.801], [5.198, 5.743, 11.671], [3.231, 4.816, 5.477], [11.107, 0.881, 11.253], [2.749, 11.902, 8.916]], "Ge": [[0.275, 8.583, 3.571], [5.104, 9.022, 0.291], [10.414, 7.529, 10.8], [0.513, 8.859, 6.128], [12.104, 6.285, 8.199], [2.588, 1.087, 10.007], [6.885, 4.884, 5.3], [3.796, 3.206, 0.206], [7.612, 3.126, 13.019], [8.456, 10.719, 7.281], [5.634, 2.208, 7.237], [11.112, 5.678, 4.793], [12.038, 2.132, 4.12], [5.049, 12.388, 8.086], [1.846, 1.844, 2.208], [2.891, 10.741, 11.095], [2.135, 0.328, 5.861], [0.239, 0.138, 10.532], [3.411, 7.172, 4.641], [11.684, 5.416, 11.382], [10.587, 6.893, 1.021], [12.972, 12.987, 6.87], [0.213, 12.019, 3.218], [9.633, 12.444, 4.229], [13.118, 8.652, 12.528], [10.402, 3.29, 11.582], [7.682, 10.466, 10.432], [8.476, 7.181, 7.653], [6.524, 6.594, 2.133]], "Se": [[7.73, 2.969, 6.428], [12.186, 4.316, 3.075], [3.752, 0.992, 1.075], [8.018, 12.585, 5.943], [4.496, 9.767, 2.482], [7.323, 8.142, 0.485], [9.106, 11.323, 2.232], [12.844, 0.798, 1.861], [2.668, 8.364, 10.697], [6.236, 10.24, 8.269], [0.202, 6.285, 6.192], [8.117, 7.884, 10.007], [1.085, 11.818, 12.292], [2.138, 2.428, 7.999], [11.425, 1.525, 7.489], [1.75, 2.362, 4.568], [0.14, 4.952, 9.729], [9.453, 1.512, 3.369], [9.256, 8.824, 6.11], [9.772, 3.661, 0.718], [2.41, 11.952, 3.975], [3.717, 3.883, 11.101], [8.29, 5.602, 3.495], [9.973, 11.29, 9.109], [11.121, 7.851, 3.338], [4.787, 0.307, 5.903], [11.801, 11.601, 5.097], [6.054, 0.99, 9.27], [9.946, 5.28, 7.88], [6.283, 6.49, 6.973], [11.869, 8.441, 9.122], [1.861, 4.008, 1.26], [10.608, 9.074, 12.695], [7.195, 0.846, 0.438], [1.81, 6.911, 2.876], [8.142, 3.423, 10.72], [0.247, 10.129, 1.743], [4.983, 4.041, 4.083], [2.931, 8.726, 6.346], [5.029, 11.05, 12.154]]}}, "structure_relaxed_by_dft": {"cubic_cell_side_angstrom": 13.171, "positions_angstrom": {"As": [[3.149, 7.498, 12.775], [4.391, 4.163, 7.981], [12.952, 6.468, 0.054], [10.089, 0.927, 9.144], [5.597, 4.827, 0.828], [5.631, 8.391, 4.031], [9.141, 0.353, 1.063], [0.296, 11.725, 8.724], [4.988, 5.978, 11.921], [3.373, 4.958, 5.808], [11.353, 0.705, 11.309], [2.779, 12.131, 8.778]], "Ge": [[0.492, 8.582, 3.642], [4.912, 9.101, 0.395], [10.384, 7.132, 10.847], [0.47, 9.066, 6.175], [12.304, 6.274, 8.265], [2.863, 1.25, 10.068], [7.018, 4.79, 5.146], [3.601, 3.38, 0.482], [7.385, 3.017, 12.486], [8.434, 10.49, 7.581], [5.744, 2.257, 7.095], [11.062, 5.854, 4.775], [11.844, 2.069, 4.141], [5.077, 12.073, 7.11], [1.641, 1.892, 2.319], [2.935, 10.915, 10.979], [2.224, 0.789, 5.99], [0.482, 0.345, 10.432], [3.596, 7.335, 5.0], [11.924, 5.206, 11.472], [10.639, 6.752, 1.118], [13.038, 0.095, 6.786], [0.077, 11.909, 3.158], [9.357, 12.243, 4.049], [12.884, 8.773, 12.049], [10.673, 3.057, 11.68], [7.62, 9.82, 10.649], [8.688, 6.936, 7.655], [6.287, 6.678, 2.354]], "Se": [[7.932, 2.923, 6.272], [11.867, 4.293, 3.078], [3.72, 1.171, 1.453], [8.121, 12.374, 6.111], [4.454, 9.9, 2.603], [7.108, 8.068, 0.553], [8.685, 11.255, 2.028], [12.681, 0.716, 1.868], [2.652, 8.519, 10.637], [6.314, 9.851, 8.454], [0.189, 6.448, 6.177], [8.123, 7.26, 9.979], [1.255, 12.044, 12.26], [2.45, 2.717, 8.064], [11.646, 1.925, 7.562], [1.48, 2.659, 4.548], [0.324, 4.866, 9.703], [9.19, 1.34, 3.33], [9.541, 8.747, 6.373], [9.532, 3.42, 0.559], [2.11, 12.063, 4.258], [3.952, 3.823, 11.319], [8.268, 5.623, 3.309], [9.563, 10.983, 9.58], [11.341, 7.885, 3.279], [4.73, 0.964, 5.368], [11.508, 11.532, 4.84], [6.071, 0.566, 8.726], [10.214, 5.133, 7.937], [6.505, 6.403, 6.846], [11.912, 8.36, 9.408], [1.343, 3.846, 1.024], [10.303, 8.798, 12.568], [6.934, 0.778, 0.275], [2.084, 6.86, 3.176], [8.868, 2.859, 10.072], [0.475, 10.073, 1.707], [4.935, 4.189, 4.166], [2.862, 8.938, 6.579], [4.967, 11.093, 12.245]]}}, "run_times": ["a learned potential's quench at 0.5 K/ps in LAMMPS, 4 melts to a run, 4 runs (400 atoms): 4,749 to 5,277 s each on 4 vCPUs (Intel Xeon).", "a learned potential's quench of 6 small cells in LAMMPS (82 atoms): 256 s on 4 vCPUs (AMD EPYC).", "r²SCAN-D3 relaxation, 6 runs (77 to 83 atoms): 59 to 504 s each on 16 vCPUs (AMD EPYC, Intel Xeon).", "r²SCAN-D3 single point, 6 runs (77 to 83 atoms): 10 to 25 s each on 16 vCPUs (AMD EPYC, Intel Xeon).", "HSE06 single point, 6 runs (77 to 83 atoms): 29 to 58 s each on 16 vCPUs (AMD EPYC, Intel Xeon)."]}